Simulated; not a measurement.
{"reaction": "InCl3 + SiF4 → InCl2F + SiClF3", "what": "Exchange of ligands in the gas: Cl on In changes places with F on the Si of SiF4.", "about": "One reaction of two uncharged molecules in the gas. The first is a precursor for atomic layer or chemical vapour deposition, a fragment of one or the product of its earlier exchanges, and the other a co-reactant, etchant, by-product or radical that it may meet. Such reactions run where doses overlap, and are only analogues of those on a surface. The reaction was listed by rule, so the same pair may react faster in another way, and its molecules may never have been made. Each is taken as a monomer, though some, such as BH3 and many of Al's, dimerise. Formulas show which atoms are joined, and no multiple bonds.", "method": {"program": "PySCF 2.15.1, in Gaussian basis sets with density fitting. Elements beyond Kr have scalar-relativistic core potentials, and lighter ones no relativity.", "search": "The learned potential OrbMol-v2 searched each molecule's shapes, conformers and spins. It sought the path from random guesses with the bonds half made, and by drawing the free molecules together, and followed each saddle down on both sides. Isomers of one complex are taken to interconvert freely.", "structures": "The lowest few forms of each molecule and the lowest path's saddles were relaxed in ωB97X-D3(BJ), in def2-TZVP with def2-SVP on C and H. So were that path's intermediates, and the reactants' complex and the deepest one where the potential binds them by over 34 kJ/mol, in one whole spin. That functional also gave the harmonic vibrations (by finite differences), the dipoles, the Mayer bond orders and the Hirshfeld charges, whose free atoms are spherical, spin-restricted Hartree–Fock ones.", "energies": "Single points on those structures in def2-TZVPD, with no counterpoise correction. ωB97M-V is the main method, and each molecule has the spin that is lowest in it. Open shells are unrestricted, and so is a singlet saddle, pair's complex or molecule with a partly filled d shell, where ωB97X-D3(BJ) finds that lower. Those states were tested for stability only in that functional, from which the others start. The d⁰ molecules of Cr, Ru and Os were tested too, unless a doubt says otherwise, but are taken as open shells only where all four functionals prefer that by 8 kJ/mol or more, since exact exchange favours it. Other singlet molecules are restricted and untested. r²SCAN has no exact exchange, and usually puts barriers too low. Spin–orbit coupling is left out, but for the levels of free O, OH and halogen atoms, which are from separate first-order PBE0 runs in our DFT code.", "CCSD(T)": "On restricted Hartree–Fock orbitals with a frozen core, in def2-TZVPP, plus MP2's change on going to def2-QZVPP. It isn't extrapolated to a complete basis. Transition metals' outer s and p shells, and the d shells of Ga to Br and In to I, are correlated in these valence bases with no counterpoise correction, which overbinds their saddles and complexes (by up to 26 kJ/mol, or 39%, in a few tests in MP2).", "thermal_terms": "Ideal gases at 1 bar, of rigid rotors with unscaled harmonic vibrations, each in one conformer. The entropy of modes under about 100 cm⁻¹ is damped by Grimme's formula. All the methods share these terms.", "rates": "Transition-state theory from the free reactants over each saddle, with Eckart's tunnelling. That is in series with their meeting, as hard spheres 5 Å across, and with the products' parting, by detailed balance with such a meeting (or for a single product, with its falling apart at kT/h). They're forward rates, in the limit of high pressure, with any complex in a steady state. An error of 10 kJ/mol changes one eightfold at 300 °C. The shared entropies' error can be tenfold too, and isn't in the spread."}, "known_errors": ["Against measurements on small molecules, ωB97M-V missed three of our five marks. Its reaction enthalpies are off by 7 kJ/mol on average (8%) in 27 cases with no transition metal, which passed, and by 20 (24%) in 14 with one, which missed. Its 16 rates of abstraction are off threefold on average, which passed. Its 12 other rates are off twentyfold, and their changes between like cases by 106%, which missed. The worst are its only two of transition metals: Ti(NMe2)4 with NH3 is ten million times too slow, for no known reason, and Fe(CO)4 with H2, which changes spin, 20,000 times too fast. Its 20 activation energies are off by 7 kJ/mol (42%), which missed. In that order CCSD(T), which lacks that Ti case, is off by 6%, 16%, elevenfold, eightfold and 21%. Four more cases have no calculated rate. Nearly all the rates are of silanes and germanes, and none is of Mo, W, Ru, Rh or Ir, nor of an exchange between centres, a silylation, an addition to an oxo or a transfer of O.", "In 47 random cases with a rate, most of them small, a separate search from other random starts gave one over ten times higher in 1 (2%), by 300,000 times, and over ten times lower in 2.", "DFT refines only the potential's lowest saddle for a stage, unless that fails. "], "molecules": {"InCl3": {"spin": "singlet", "reacting_bonds": ["In–Cl 2.28 Å, order 1.06"], "charges_e": ["In +0.67"], "dipole_D": 0.01, "symmetry_number": 6}, "SiF4": {"spin": "singlet", "reacting_bonds": ["Si–F 1.57 Å, order 1.20"], "charges_e": ["Si +0.69"], "dipole_D": 0.0, "symmetry_number": 12}, "InCl2F": {"spin": "singlet", "reacting_bonds": ["In–F 1.93 Å, order 0.88"], "charges_e": ["In +0.77"], "dipole_D": 0.97, "symmetry_number": 2}, "SiClF3": {"spin": "singlet", "reacting_bonds": ["Si–Cl 2.00 Å, order 1.28"], "charges_e": ["Si +0.59"], "dipole_D": 0.63, "symmetry_number": 3}}, "reaction_enthalpy_at_298_K_kJ_mol": {"ωB97M-V": 108.3, "PW6B95-D3(BJ)": 110.6, "PBE0-D3(BJ)": 108.6, "r²SCAN-D4": 107.5, "CCSD(T)": 116.5, "range": "9.0 kJ/mol, 8% of their mean size", "signs": "agree"}, "of_which_zero_point_kJ_mol": -1.8, "reaction_entropy_at_298_K_J_mol_K": 23.8, "ωB97M-V_reaction_free_energy_at_1_bar_kJ_mol": {"100 °C": 99.2, "200 °C": 96.6, "300 °C": 93.9, "400 °C": 91.2}, "paths": [{"whole_spin": "singlet", "tries": 64, "path": "The lowest found. A lower one may exist.", "stages": [{"saddle_between": "the reactants' complex and an intermediate with both the old and the new bonds, by descents in DFT", "imaginary_mode_cm-1": "63i", "enthalpy_over_the_free_reactants_at_298_K_kJ_mol": {"ωB97M-V": 54.7, "PW6B95-D3(BJ)": 57.0, "PBE0-D3(BJ)": 58.9, "r²SCAN-D4": 51.6, "CCSD(T)": 65.8, "range": "14.2 kJ/mol, 25% of their mean size", "signs": "agree"}, "of_which_zero_point_kJ_mol": 1.9, "entropy_at_298_K_J_mol_K": -156.8, "parting": ["In–Cl 2.43 Å, order 0.59", "Si–F 1.75 Å, order 0.77"], "forming": ["In–F 2.16 Å, order 0.29", "Si–Cl 2.33 Å, order 0.68"], "charge_on_the_first_reactants_atoms_e": 0.18, "structure_Å": "In 0.00 0.00 0.00; Cl -1.01 1.77 1.01; Cl 0.86 -1.89 0.93; Cl 1.09 0.60 -2.09; F -1.24 -0.62 -1.66; Si -0.81 -0.06 -3.25; F -1.86 1.12 -3.20; F 0.08 0.36 -4.51; F -1.30 -1.45 -3.83"}], "lowest_complexes_found": [{"what": "the products' complex", "enthalpy_over_the_free_reactants_at_298_K_kJ_mol": {"ωB97M-V": 74.8, "PW6B95-D3(BJ)": 80.8, "PBE0-D3(BJ)": 81.6, "r²SCAN-D4": 73.2, "range": "8.4 kJ/mol, 11% of their mean size", "signs": "agree"}, "entropy_at_298_K_J_mol_K": -126.5, "parting": ["In–Cl 3.99 Å, order 0.00", "Si–F 2.96 Å, order 0.05"], "forming": ["In–F 1.95 Å, order 0.78", "Si–Cl 1.98 Å, order 1.33"], "other_bonds_between_the_two": ["In–F 2.41 Å, order 0.12"], "charge_on_the_first_reactants_atoms_e": 0.2}]}], "rates": {"°C": [100, 200, 300, 400], "log10_rate_constant_cm3_per_molecule_and_s": {"ωB97M-V": [-23.5, -20.8, -19.5, -18.6], "PW6B95-D3(BJ)": [-23.8, -21.0, -19.7, -18.8], "PBE0-D3(BJ)": [-23.6, -21.2, -19.9, -19.0], "r²SCAN-D4": [-23.4, -20.5, -19.2, -18.4], "CCSD(T)": [-24.7, -21.9, -20.5, -19.5], "range": [1.3, 1.4, 1.3, 1.1]}, "ωB97M-V_log10_chance_per_collision": [-13.9, -11.2, -10.0, -9.2], "ωB97M-V_limited_at_300_°C_by": "a saddle", "ωB97M-V_tunnelling_factor_at_the_highest_saddle": [1.0, 1.0, 1.0, 1.0]}, "doubts": ["Some of these results are doubtful; see the notes after them."], "notes_on_the_results": {"doubts": ["In DFT the singlet path stops at an intermediate, and the rest of the way wasn't followed, so a higher saddle may have been missed."]}, "run_times": ["search over shapes, conformers and spins, with the learned potential OrbMol-v2, 4 runs (4 to 5 atoms): 13 to 21 s each on 4 vCPUs (AMD EPYC, Intel Xeon).", "ωB97X-D3(BJ) relaxations and vibrations, and single points in four functionals, in PySCF, 4 runs (4 to 5 atoms): 55 to 79 s each on 8 vCPUs (AMD EPYC, Intel Xeon).", "search for a reaction's path, with the learned potential OrbMol-v2 (9 atoms): 183 s on 16 vCPUs (AMD EPYC).", "ωB97X-D3(BJ) single points along a path, and a saddle search from its top, in PySCF (9 atoms): 2,236 s on 16 vCPUs (AMD EPYC).", "ωB97X-D3(BJ) relaxation of a complex, its vibrations, and single points in four functionals, in PySCF (9 atoms): 704 s on 16 vCPUs (Intel Xeon).", "CCSD(T) in a triple-zeta basis, and MP2 in that and a quadruple-zeta one, in PySCF (9 atoms): 2,807 s on 16 vCPUs (AMD EPYC).", "CCSD(T) in a triple-zeta basis, and MP2 in that and a quadruple-zeta one, in PySCF, 4 runs (4 to 5 atoms): 85 to 120 s each on 8 vCPUs (AMD EPYC, Intel Xeon)."]}